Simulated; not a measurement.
{"material": "Cmcm Gd₃NbO₇(100) on Cc Cu₂GeS₃(010)", "family": "junctions of semiconductors and insulators", "design": {"substrate": "Cu2GeS3", "film": "Gd3NbO7", "fit": 1}, "method": "One abrupt interface between two stoichiometric slabs in vacuum, at 0 K, with the film strained to the substrate. The bulk runs that line the slabs up are on that build too, but HSE06's edges are from an earlier one, and keep the places that they have there against the middle of r²SCAN+rVV10's gap. Indices are on the axes of each space group's standard setting. Each crystal was relaxed beforehand in r²SCAN+rVV10 in VASP. The learned potential PET-MAD ranked its faces and endings, and with D3 chose the arrangement, and but for magnetic metals and some other magnets set the film's thinning and inner displacements and each slab's far face, which DFT at first holds as they are. On earlier builds of our DFT code (PAW, 480 eV, dipole correction), r²SCAN+rVV10 first relaxed up to 6 Å on each side of the interface, and the same atoms of each slab alone, for up to three pairs of endings. The reported pair is the one that then had the highest work of separation less the cost of its two cuts, which is the potential's less what the bare slabs gain in DFT. Our DFT code's own optimiser moved every atom of the film, in the joined cell and alone, and the substrate's outer layers in the joined cell. The bare substrate stayed as it was. Band edges are those of the unstrained bulk crystals in HSE06, plus any spin–orbit shift, lined up by the atoms' potentials in each slab's middle, and followed to the interface along any field there. The spin–orbit shifts of Cu₂GeS₃ and Gd₃NbO₇ are from r²SCAN in VASP.", "check_against_measurements": {"summary": "The valence offsets were compared with published measurements on 103 pairs, whatever face was measured, and the conduction offsets on 40, many of them derived from measured gaps. They were 0.91 and 0.93 eV off (root mean square). Half of the valence offsets were within 0.38 eV, but 19 missed by over 1 eV, and the worst by 3.9 eV. Sorted afterwards, those with a face that is said to be made neutral by a partly filled plane, or with a warning of a field, did no better than predicting no change, and those with a gap of over 6 eV were about 1.2 eV off. The work and the dipole are unchecked. About a fifth of the library was added after this comparison: most of its magnets, ordered alloys and semimetals, every crystal of over 24 atoms, and those with Pr, Nd or a noble gas.", "properties": {"valence offset": {"bar": "missed, with a mean error in a change of 0.92 eV, against a bar of 0.35 and 1.76 for predicting no change", "least_change_taken_as_resolved": "0.95 eV"}, "conduction offset": {"bar": "missed, with a mean error in a change of 0.70 eV, against a bar of 0.35 and 1.42 for predicting no change", "least_change_taken_as_resolved": "0.95 eV"}}}, "known_limit": "Our DFT code often warns that a k-mesh, which is shifted off Γ, lacks the crystal's symmetry. For 107 bulk crystals with that warning, the HSE06 gaps were within 0.1 eV of VASP's. Its effect on the slabs is untested.", "warnings": ["Nothing tests how far the two crystals would react in time, or whether this interface could be grown. Other faces, endings or oxygen contents can give very different values."], "caution": "Some of these results are doubtful; see the notes after them.", "substrate": {"formula": "Cu2GeS3", "space_group": "Cc", "lattice_lengths_A": [6.401, 11.17, 6.419], "face": "(010)", "cells_in_the_ending": 1, "outer_planes_before_relaxing": "CuGeS₂, Cu₂S₂ at 1.9 Å", "on_the_relaxed_bare_face": "each element's outermost atom lies at a depth of 0.0 Å for S, 0.7 Å for Ge and 0.8 Å for Cu", "hse06_gap_eV": 1.23, "r2scan_rvv10_gap_without_spin_orbit_coupling_eV": 0.47, "spin_orbit_coupling_included": true, "bare_ionisation_energy_eV": 5.76, "bare_electron_affinity_eV": 4.53}, "film": {"formula": "Gd3NbO7", "space_group": "Cmcm", "lattice_lengths_A": [7.429, 10.543, 7.512], "face": "(100)", "cells_in_the_ending": 1, "outer_planes_before_relaxing": "O, Gd₂O₃ at 0.7 Å, Gd₂Nb₂O₆ at 2.3 Å (the cut goes through a plane of Gd₂O₄, and leaves it partly filled, with O)", "on_the_relaxed_bare_face": "each element's outermost atom lies at a depth of 0.0 Å for O, 0.4 Å for Gd and 2.2 Å for Nb", "note": "The lattice lengths are the unstrained crystal's, and the bare levels the strained film's.", "hse06_gap_eV": 4.26, "r2scan_rvv10_gap_without_spin_orbit_coupling_eV": 3.23, "spin_orbit_coupling_included": true, "bare_ionisation_energy_eV": 5.43, "bare_electron_affinity_eV": 1.17}, "fit": "1 cell of Gd₃NbO₇(100) on 2 of Cu₂GeS₃(010), with [001] along [101], in 77.7 Å² and 206 atoms; the film is strained by −0.8% and −1.1% in the plane, and started at +1.9% along its normal", "values": {"valence_offset_eV": -2.7, "conduction_offset_eV": 0.33, "work_of_separation_J_per_m2": 1.34, "shortest_distance_across_A": 1.77, "interface_dipole_eV": -3.03, "alignment": "straddling (type I), with the lower conduction edge in Cu₂GeS₃ and the higher valence edge in Cu₂GeS₃"}, "standard_errors": {}, "definitions": {"valence_offset_eV": "The film's valence edge less the substrate's.", "conduction_offset_eV": "The film's conduction edge less the substrate's.", "work_of_separation_J_per_m2": "The energy to part the interface into two relaxed slabs, with the film still strained.", "shortest_distance_across_A": "The shortest distance between an atom of the substrate and one of the film.", "interface_dipole_eV": "How far joining raises the film's levels against the substrate's, from where a common vacuum level puts them."}, "search": ["the learned potential PET-MAD, with D3's dispersion, relaxed 48 placings of 3 pairs of endings, and has a work of separation of 1.41 J/m² for this one", "Cu₂GeS₃ ends, before relaxing and in one cell of its face, in CuGeS₂, Cu₂S₂ at 1.9 Å", "Gd₃NbO₇ ends, before relaxing and in one cell of its face, in O, Gd₂O₃ at 0.7 Å, Gd₂Nb₂O₆ at 2.3 Å (the cut goes through a plane of Gd₂O₄, and leaves it partly filled, with O)", "the potential has no spin, and was given Y in place of Gd"], "other_endings": ["ranked 0.33 J/m² behind, while the films were nearly rigid, was the pair with Gd₃NbO₇ ending in Gd₂O₄, Gd₂Nb₂O₆ at 1.7 Å (the cut goes through a plane of Gd₄O₄, and leaves it partly filled, with Gd₂O₄)", "ranked 0.34 J/m² behind, while the films were nearly rigid, was the pair with Gd₃NbO₇ ending in Gd₂, O₄ at 0.5 Å, Gd₂Nb₂O₆ at 2.0 Å (the cut goes through a plane of Gd₄O₄, and leaves it partly filled, with Gd₂)", "only the first pair of endings had its film freed, so the others' values aren't given"], "bonding": "shortest distance across 1.77 Å (O–Ge, the film's atom first); contacts within 1.17 times their covalent radii and 0.7 Å of both atoms' shortest: O–Ge 2.6 per nm² at 1.77–1.86 Å, Gd–S 3.9 per nm² at 2.70–3.15 Å, Gd–Cu 1.3 per nm² at 3.26 Å", "structure": {"cell_A": [[-4.305, 6.067, 0.0], [-8.496, -6.067, 0.0], [0.0, 0.0, 56.0]], "symbols": "S S Cu Ge S Cu Cu S Ge Cu S S S S Cu Ge S Cu Cu S Ge Cu S S S S Cu Ge S Cu Cu S Ge Cu S S S S Cu Ge S Cu Cu S Ge Cu S S S S Cu Ge S Cu Cu S Ge Cu S S S S Cu Ge S Cu Cu S Ge Cu S S S S Cu Ge S Cu Cu S Ge Cu S S S S Cu Ge S Cu Cu S Ge Cu S S O Gd Gd O O O Gd Gd Nb Nb O O O O O O O O O O Gd Gd Gd Gd O O O O Gd Gd Nb Nb O O O O O O O O O O Gd Gd Gd Gd O O O O Gd Gd Nb Nb O O O O O O O O O O Gd Gd Gd Gd O O O O Gd Gd Nb Nb O O O O O O O O O O Gd Gd Gd Gd O O O O Gd Gd Nb Nb O O O O O O O O O Gd Gd O", "substrate_atoms": 96, "positions_from_the_learned_potential_A": [[-10.55, -0.78, 7.32], [-8.42, -3.73, 7.41], [-12.37, 0.24, 8.1], [-10.28, -2.81, 8.0], [-3.15, 2.24, 9.37], [-9.63, -0.06, 9.31], [-5.32, 2.99, 9.39], [-7.44, -0.78, 9.46], [-4.22, 5.94, 11.24], [-10.64, -3.03, 11.27], [-10.6, -0.74, 11.27], [-8.49, -3.85, 11.28], [-7.45, -0.81, 13.13], [-3.15, 2.28, 13.16], [-9.6, -0.0, 13.16], [-5.26, 2.92, 13.19], [-8.47, -3.8, 14.98], [-12.77, -0.0, 14.98], [-10.62, -3.04, 15.03], [-10.63, -0.77, 15.04], [-9.51, -0.12, 16.82], [-5.35, 3.03, 16.85], [-7.4, -0.76, 16.86], [-3.2, 2.22, 16.88], [-10.65, -0.81, 18.72], [-8.45, -3.79, 18.74], [-4.3, 6.07, 18.75], [-10.56, -3.15, 18.77], [-3.18, 2.26, 20.56], [-9.57, -0.0, 20.57], [-5.32, 3.03, 20.61], [-7.43, -0.77, 20.62], [-12.71, -0.12, 22.41], [-2.15, 3.03, 22.43], [-10.6, -0.76, 22.44], [-8.5, -3.84, 22.46], [-7.48, -0.82, 24.27], [-3.14, 2.3, 24.35], [-9.66, -0.02, 24.39], [-5.25, 2.92, 24.34], [-8.55, -3.79, 26.11], [-12.65, 0.04, 26.08], [-2.27, 2.97, 26.37], [-10.58, -0.81, 26.32], [-9.45, 0.04, 28.03], [-4.88, 2.98, 27.54], [-7.37, -0.72, 27.93], [-3.03, 2.17, 28.37], [-4.15, -0.78, 7.32], [-6.32, 2.34, 7.41], [-5.97, 0.24, 8.1], [-8.18, 3.26, 8.0], [-9.55, 2.24, 9.37], [-3.23, -0.06, 9.31], [-7.41, -3.08, 9.39], [-5.34, 5.29, 9.46], [-6.32, -0.13, 11.24], [-4.24, -3.03, 11.27], [-4.2, -0.74, 11.27], [-6.39, 2.22, 11.28], [-5.35, 5.26, 13.13], [-9.55, 2.28, 13.16], [-3.2, -0.0, 13.16], [-7.36, -3.15, 13.19], [-6.38, 2.26, 14.98], [-6.37, -0.0, 14.98], [-8.52, 3.03, 15.03], [-4.22, -0.77, 15.04], [-3.11, -0.12, 16.82], [-7.45, -3.03, 16.85], [-5.3, 5.31, 16.86], [-9.6, 2.22, 16.88], [-4.25, -0.81, 18.72], [-6.35, 2.28, 18.74], [-6.4, -0.0, 18.75], [-8.46, 2.92, 18.77], [-9.58, 2.26, 20.56], [-3.17, -0.0, 20.57], [-7.42, -3.04, 20.61], [-5.33, 5.3, 20.62], [-6.31, -0.12, 22.41], [-8.55, 3.03, 22.43], [-4.2, -0.76, 22.44], [-6.4, 2.22, 22.46], [-5.35, 5.27, 24.28], [-9.57, 2.26, 24.31], [-3.2, 0.02, 24.34], [-7.37, -3.16, 24.36], [-6.41, 2.25, 26.09], [-6.3, -0.0, 26.03], [-4.26, -3.04, 26.19], [-4.2, -0.78, 26.22], [-3.1, -0.03, 28.0], [-7.11, -2.94, 27.58], [-5.34, 5.18, 27.79], [-9.46, 2.26, 28.13], [-4.83, 3.07, 48.68], [-3.87, 4.79, 48.35], [-6.93, -0.81, 48.26], [-10.4, -1.77, 47.65], [-8.65, 0.41, 48.04], [-6.95, -2.98, 48.31], [-3.15, -0.44, 46.22], [-5.46, 2.46, 46.73], [-7.35, -3.49, 46.54], [-9.62, -0.4, 46.63], [-5.58, 0.05, 46.93], [-5.2, 5.09, 46.76], [-7.91, -1.53, 46.44], [-11.3, 0.66, 46.82], [-3.46, 1.73, 46.26], [-7.45, 3.42, 46.42], [-8.65, 0.49, 45.08], [-6.19, -2.99, 45.19], [-10.59, -1.21, 44.98], [-8.84, -4.02, 45.53], [-6.54, -0.55, 44.85], [-4.18, 5.82, 44.91], [-8.31, 2.67, 44.61], [-2.38, 2.63, 44.66], [-6.21, 1.58, 44.29], [-4.4, -0.97, 44.39], [-4.51, 3.7, 44.23], [-1.99, 0.13, 44.35], [-7.43, -3.43, 42.6], [-9.59, -0.41, 43.04], [-3.2, -0.4, 42.84], [-5.34, 2.63, 42.89], [-9.7, -2.73, 42.87], [-9.47, 1.93, 42.86], [-3.68, 1.54, 42.87], [-7.0, 3.74, 42.87], [-7.41, -1.13, 42.87], [-11.78, 0.35, 42.87], [-4.4, 3.54, 41.36], [-1.93, 0.1, 41.5], [-6.27, 1.74, 41.35], [-4.49, -0.9, 41.53], [-2.28, 2.48, 41.12], [-8.42, 2.78, 41.11], [-4.12, 5.74, 40.84], [-6.59, -0.48, 40.83], [-10.5, -1.39, 40.49], [-8.6, -3.98, 40.62], [-8.67, 0.6, 40.48], [-6.27, -2.87, 40.64], [-3.18, -0.39, 38.81], [-5.35, 2.63, 39.25], [-7.45, -3.44, 39.05], [-9.59, -0.4, 39.1], [-5.45, 0.3, 39.09], [-5.23, 4.96, 39.08], [-7.93, -1.5, 39.09], [-11.25, 0.71, 39.09], [-3.16, 1.9, 39.08], [-7.53, 3.38, 39.08], [-8.64, 0.51, 37.58], [-6.18, -2.93, 37.71], [-10.52, -1.29, 37.56], [-8.74, -3.93, 37.74], [-6.53, -0.55, 37.33], [-4.17, 5.82, 37.32], [-8.37, 2.71, 37.05], [-2.34, 2.56, 37.05], [-6.25, 1.64, 36.7], [-4.35, -0.95, 36.84], [-4.43, 3.63, 36.7], [-2.02, 0.16, 36.85], [-7.47, -3.4, 35.25], [-9.57, -0.36, 35.68], [-3.21, -0.43, 35.3], [-5.37, 2.63, 35.34], [-9.69, -2.7, 35.34], [-9.44, 1.92, 35.3], [-3.66, 1.52, 35.32], [-7.02, 3.73, 35.3], [-7.44, -1.04, 35.39], [-11.75, 0.32, 35.33], [-4.39, 3.57, 33.79], [-1.9, 0.04, 33.9], [-6.18, 1.64, 33.83], [-4.42, -0.88, 33.87], [-2.26, 2.4, 33.62], [-8.63, 2.8, 33.38], [-4.09, 5.71, 33.32], [-6.58, -0.46, 33.31], [-10.41, -1.63, 32.68], [-8.58, -4.11, 33.18], [-8.64, 0.58, 32.79], [-6.51, -2.68, 33.44], [-3.01, -0.4, 31.71], [-5.28, 2.51, 31.91], [-7.41, -3.5, 31.73], [-9.51, -0.53, 31.58], [-5.5, 0.17, 31.43], [-5.05, 5.17, 31.32], [-7.84, -1.49, 31.31], [-11.19, 0.62, 31.74], [-3.22, 1.76, 31.84], [-7.22, 3.5, 31.94], [-5.63, -3.16, 31.17], [-10.14, -0.52, 29.64], [-8.36, -3.9, 30.16], [-5.71, -1.36, 29.95], [-12.42, 0.08, 29.83], [-3.67, -0.76, 29.5]], "relaxed_positions_A": [[-10.55, -0.78, 7.32], [-8.42, -3.73, 7.41], [-12.37, 0.24, 8.1], [-10.28, -2.81, 8.0], [-3.15, 2.24, 9.37], [-9.63, -0.06, 9.31], [-5.32, 2.99, 9.39], [-7.44, -0.78, 9.46], [-4.22, 5.94, 11.24], [-10.64, -3.03, 11.27], [-10.6, -0.74, 11.27], [-8.49, -3.85, 11.28], [-7.45, -0.81, 13.13], [-3.15, 2.28, 13.16], [-9.6, -0.0, 13.16], [-5.26, 2.92, 13.19], [-8.47, -3.8, 14.98], [-12.77, -0.0, 14.98], [-10.62, -3.04, 15.03], [-10.63, -0.77, 15.04], [-9.51, -0.12, 16.82], [-5.35, 3.03, 16.85], [-7.4, -0.76, 16.86], [-3.2, 2.22, 16.88], [-10.65, -0.81, 18.72], [-8.45, -3.79, 18.74], [-4.3, 6.07, 18.75], [-10.56, -3.15, 18.77], [-3.18, 2.26, 20.56], [-9.57, -0.0, 20.57], [-5.32, 3.03, 20.61], [-7.43, -0.77, 20.62], [-12.71, -0.12, 22.41], [-2.15, 3.03, 22.43], [-10.6, -0.76, 22.44], [-8.5, -3.84, 22.46], [-7.48, -0.82, 24.29], [-3.13, 2.3, 24.35], [-9.63, -0.01, 24.38], [-5.25, 2.91, 24.34], [-8.53, -3.8, 26.12], [-12.68, 0.02, 26.12], [-2.23, 3.0, 26.33], [-10.57, -0.78, 26.34], [-9.45, 0.06, 28.06], [-4.84, 2.97, 27.52], [-7.39, -0.72, 27.94], [-2.97, 2.19, 28.33], [-4.15, -0.78, 7.32], [-6.32, 2.34, 7.41], [-5.97, 0.24, 8.1], [-8.18, 3.26, 8.0], [-9.55, 2.24, 9.37], [-3.23, -0.06, 9.31], [-7.41, -3.08, 9.39], [-5.34, 5.29, 9.46], [-6.32, -0.13, 11.24], [-4.24, -3.03, 11.27], [-4.2, -0.74, 11.27], [-6.39, 2.22, 11.28], [-5.35, 5.26, 13.13], [-9.55, 2.28, 13.16], [-3.2, -0.0, 13.16], [-7.36, -3.15, 13.19], [-6.38, 2.26, 14.98], [-6.37, -0.0, 14.98], [-8.52, 3.03, 15.03], [-4.22, -0.77, 15.04], [-3.11, -0.12, 16.82], [-7.45, -3.03, 16.85], [-5.3, 5.31, 16.86], [-9.6, 2.22, 16.88], [-4.25, -0.81, 18.72], [-6.35, 2.28, 18.74], [-6.4, -0.0, 18.75], [-8.46, 2.92, 18.77], [-9.58, 2.26, 20.56], [-3.17, -0.0, 20.57], [-7.42, -3.04, 20.61], [-5.33, 5.3, 20.62], [-6.31, -0.12, 22.41], [-8.55, 3.03, 22.43], [-4.2, -0.76, 22.44], [-6.4, 2.22, 22.46], [-5.34, 5.27, 24.3], [-9.54, 2.27, 24.33], [-3.17, 0.03, 24.33], [-7.35, -3.16, 24.35], [-6.41, 2.25, 26.11], [-6.31, -0.01, 26.06], [-4.26, -3.04, 26.24], [-4.19, -0.77, 26.21], [-3.07, -0.0, 27.96], [-7.07, -2.92, 27.54], [-5.33, 5.15, 27.85], [-9.45, 2.28, 28.2], [-4.86, 3.2, 49.15], [-3.92, 4.95, 48.76], [-6.95, -0.73, 48.67], [-10.48, -1.66, 47.97], [-8.69, 0.51, 48.37], [-6.99, -2.93, 48.63], [-3.23, -0.34, 46.56], [-5.57, 2.58, 47.19], [-7.41, -3.39, 46.86], [-9.64, -0.32, 46.95], [-5.61, 0.11, 47.3], [-5.25, 5.09, 47.1], [-7.95, -1.44, 46.77], [-11.29, 0.77, 47.09], [-3.58, 1.86, 46.6], [-7.6, 3.49, 46.76], [-8.71, 0.6, 45.38], [-6.35, -2.94, 45.38], [-10.6, -1.12, 45.29], [-9.01, -3.96, 46.11], [-6.6, -0.45, 45.13], [-4.2, 5.96, 45.24], [-8.37, 2.78, 44.85], [-2.43, 2.72, 44.99], [-6.23, 1.71, 44.54], [-4.43, -0.86, 44.64], [-4.52, 3.87, 44.42], [-2.05, 0.24, 44.64], [-7.39, -3.31, 42.78], [-9.67, -0.33, 43.32], [-3.21, -0.28, 43.09], [-5.35, 2.75, 43.15], [-9.62, -2.75, 43.2], [-9.5, 2.01, 43.02], [-3.71, 1.65, 43.16], [-7.03, 3.85, 43.12], [-7.42, -0.99, 43.1], [-11.87, 0.5, 43.17], [-4.41, 3.65, 41.58], [-1.98, 0.24, 41.72], [-6.27, 1.87, 41.56], [-4.48, -0.79, 41.75], [-2.28, 2.6, 41.41], [-8.39, 2.94, 41.32], [-4.12, 5.87, 41.1], [-6.59, -0.33, 41.05], [-10.43, -1.2, 40.89], [-8.6, -3.88, 40.8], [-8.64, 0.8, 40.6], [-6.27, -2.72, 40.76], [-3.19, -0.28, 39.04], [-5.34, 2.75, 39.54], [-7.45, -3.33, 39.24], [-9.59, -0.29, 39.38], [-5.42, 0.4, 39.3], [-5.25, 5.1, 39.32], [-7.96, -1.41, 39.29], [-11.25, 0.82, 39.32], [-3.14, 2.05, 39.33], [-7.54, 3.49, 39.26], [-8.69, 0.64, 37.82], [-6.27, -2.82, 37.76], [-10.54, -1.22, 37.87], [-8.72, -3.86, 37.93], [-6.53, -0.41, 37.53], [-4.18, 5.92, 37.54], [-8.34, 2.82, 37.18], [-2.39, 2.66, 37.26], [-6.23, 1.77, 36.89], [-4.36, -0.88, 36.98], [-4.45, 3.78, 36.84], [-2.06, 0.29, 37.01], [-7.42, -3.28, 35.47], [-9.59, -0.29, 35.89], [-3.21, -0.31, 35.43], [-5.37, 2.74, 35.46], [-9.67, -2.6, 35.56], [-9.4, 1.97, 35.42], [-3.69, 1.63, 35.47], [-7.01, 3.85, 35.43], [-7.43, -0.87, 35.52], [-11.77, 0.42, 35.51], [-4.4, 3.68, 33.94], [-1.91, 0.17, 34.05], [-6.21, 1.81, 33.95], [-4.44, -0.71, 34.04], [-2.25, 2.55, 33.77], [-8.58, 2.96, 33.5], [-4.04, 5.84, 33.45], [-6.6, -0.33, 33.39], [-10.33, -1.38, 32.96], [-8.56, -3.98, 33.29], [-8.56, 0.81, 32.66], [-6.5, -2.58, 33.58], [-2.97, -0.21, 31.7], [-5.27, 2.68, 31.95], [-7.4, -3.36, 31.84], [-9.51, -0.39, 31.66], [-5.43, 0.31, 31.5], [-5.0, 5.3, 31.38], [-7.84, -1.39, 31.46], [-11.16, 0.75, 31.8], [-3.14, 2.0, 31.9], [-7.22, 3.7, 32.01], [-5.63, -3.0, 31.29], [-10.11, -0.47, 29.72], [-8.35, -3.76, 30.28], [-5.7, -1.25, 29.98], [-12.38, 0.22, 29.82], [-3.65, -0.67, 29.5]], "largest_force_eV_per_A": 0.036}, "notes_on_the_results": {"warnings": ["Gd₃NbO₇'s bare levels, and so the dipole, are those of its partly filled plane, and may be far from a real surface's. So may the line-up, where the crystals hardly bond.", "In the joined cell, through much of the slab of Gd₃NbO₇, some distances between neighbours have changed by about 0.3 Å beyond any strain, so it may no longer have the structure that is named.", "The 4f electrons of Gd are held in the core, as for a trivalent atom. The earlier builds, which ran the first relaxations and any first HSE06 run, had pslibrary's PAW files with an added f projector that was set by agreement with VASP.", "The film is thin, and has vacuum above it, so one under an electrode could keep more polarisation. Where the cell is wide enough, it may have lost its field by splitting into columns that are polarised in opposite directions, in a pattern that depends on the cell and can differ between the joined cell and the film alone. The comparison with measurements had nearly rigid films, and doesn't test a freed one.", "The pairs of endings were ranked with nearly rigid films, and another could come first if its film were freed too. The standard errors don't allow for that, or for a tie."]}, "run_times": ["structure search with the learned potential PET-MAD and D3 (206 atoms): 1,146 s on 16 vCPUs (AMD EPYC).", "r²SCAN+rVV10 potentials and edges of a bulk crystal in our DFT code (12 atoms): 20 s on 16 vCPUs (AMD EPYC).", "HSE06 band edges of a bulk crystal in our DFT code (12 atoms): 51 s on 16 vCPUs (AMD EPYC).", "r²SCAN+rVV10 potentials and edges of a bulk crystal in our DFT code (22 atoms): 8 s on 16 vCPUs (AMD EPYC).", "HSE06 band edges of a bulk crystal in our DFT code (22 atoms): 48 s on 60 vCPUs (AMD EPYC).", "r²SCAN+rVV10 relaxation of a slab in our DFT code, 11 runs (110 to 206 atoms): 589 to 13,786 s each on 16 vCPUs (Intel Xeon).", "r²SCAN+rVV10 single point of a slab in our DFT code, 6 runs (110 to 206 atoms): 206 to 3,633 s each on 16 vCPUs (AMD EPYC, Intel Xeon).", "r²SCAN+rVV10 relaxation of a slab in our DFT code (96 atoms): 164 s on 16 vCPUs (Intel Xeon).", "r²SCAN+rVV10 single point of a slab in our DFT code (96 atoms): 83 s on 16 vCPUs (Intel Xeon).", "r²SCAN+rVV10 single point of a slab in our DFT code, 2 runs (206 atoms): 543 to 617 s each on 16 vCPUs (Intel Xeon).", "r²SCAN+rVV10 single point of a slab in our DFT code, 3 runs (96 to 110 atoms): 112 to 240 s each on 8 vCPUs (Intel Xeon).", "potentials and band edges of a bulk crystal in our DFT code, in r²SCAN+rVV10, 2 runs (12 to 22 atoms): 11 s each on 16 vCPUs (AMD EPYC, Intel Xeon).", "r²SCAN+rVV10 relaxation of a slab in our DFT code, by its own optimiser, 2 runs (110 to 206 atoms): 41 to 875 s each on 32 vCPUs (AMD EPYC, Intel Xeon).", "HSE06 band edges of Cu₂GeS₃, at listed points and over the zone, in our DFT code (12 atoms): 30 s on 16 vCPUs (AMD EPYC).", "HSE06 band edges of Gd₃NbO₇, at listed points and over the zone, in our DFT code (22 atoms): 14 s on 16 vCPUs (AMD EPYC)."]}